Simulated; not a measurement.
{"formula": "AgSn2(PO4)3", "space_group": "R-3", "property": "band gap", "method": {"name": "HSE06, without phonons or spin–orbit coupling, but for the values that name the coupling", "program": "dft", "known_error": "In our tests on crystals other than halides to which it gave 4 to 6 eV, HSE06 missed 14 measured band gaps by 0.4 eV on average, nearly always too narrow, and 28 edges of absorption by as much, either way."}, "notes": ["The change that spin–orbit coupling makes to the gap is from HSE06 made self-consistent with it."], "structure": {"cell": {"a": 8.503, "c": 22.761}, "sites": [["Ag", "3a", 0, 0, 0], ["Ag", "3b", 0, 0, 0.5], ["Sn", "6c", 0, 0, 0.1458], ["Sn", "6c", 0, 0, 0.351], ["P", "18f", 0.0011, 0.2921, 0.7499], ["O", "18f", 0.0061, 0.803, 0.1927], ["O", "18f", 0.0239, 0.1946, 0.0881], ["O", "18f", 0.0628, 0.2225, 0.6977], ["O", "18f", 0.068, 0.2109, 0.4077]], "relaxed_in": "r²SCAN", "starting_structure": "a guess, made by putting other elements into another crystal's structure, and relaxing or resizing it with learned potentials"}, "values": {"band_gap_eV": 4.54, "gap_type": "direct", "valence_top_at": "Γ", "conduction_bottom_at": "Γ", "least_direct_gap_eV": 4.54, "band_gap_with_spin_orbit_eV": 4.45, "least_direct_gap_with_spin_orbit_eV": 4.45}, "ground_state": {"method": "r²SCAN", "program": "dft", "energy_above_hull_meV_per_atom": 0, "band_gap_eV": 3.15, "band_gap_with_spin_orbit_eV": 3.06, "magnetic_order": "none"}, "run_times": {"this_property": ["HSE06 single point with band energies (36 atoms, 16 k-points, bands at 2 k-points): 34 s on 16 vCPUs (AMD EPYC).", "HSE06 single point (36 atoms, 2×2×2 k-mesh): 10 s on 16 vCPUs (AMD EPYC).", "HSE06+SOC single point (36 atoms, 2×2×2 k-mesh): 44 s on 32 vCPUs (AMD EPYC).", "Together these used 35 vCPU-minutes."]}}